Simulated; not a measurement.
{"material": "Pm-3m HfIr₃(100) on P6₃/mmc SrCuAs(10-10)", "family": "metals on semiconductors and insulators", "design": {"substrate": "SrCuAs", "film": "HfIr3", "fit": 1}, "method": "One abrupt interface between two stoichiometric slabs in vacuum, at 0 K, with the film strained to the substrate. Indices are on the axes of each space group's standard setting. Each crystal was relaxed beforehand in r²SCAN+rVV10 in VASP. The learned potential PET-MAD ranked its faces and endings, and with D3 chose the arrangement, and but for magnetic metals and some other magnets set the film's thinning and inner displacements and each slab's far face, which DFT holds as they are. r²SCAN+rVV10 in our DFT code (PAW, 480 eV, dipole correction) relaxed up to 6 Å on each side of the interface, and the same atoms of each slab alone, for up to three pairs of endings. The values are those of the pair with the highest work of separation less the cost of its two cuts, which is the potential's less what the bare slabs gain in DFT. Band edges are those of the unstrained bulk crystals in HSE06, plus any spin–orbit shift from r²SCAN in VASP, lined up by the atoms' potentials in each slab's middle, and followed to the interface along any field there.", "check_against_measurements": {"summary": "The barriers were compared with published measurements on 249 pairs, whatever face was measured and with a pair's two barriers related by its measured gap, and were 0.45 eV off for electrons and 0.53 for holes (root mean square), with the largest misses on wide gaps. Their differences between two substrates under one metal beat predicting none, though for electrons only narrowly without the gaps of over 5 eV, but those between two metals on one substrate didn't: they were 0.44 eV off against 0.38, though 70% of those measured at 0.2 eV or more had the right sign. The works were compared with those of 62 pairs, mostly from liquid drops on ceramics or glass and then raised by 28% (the median by which the solid metals' calculated surface energies exceed their liquids' measured surface tensions), and were 0.76 J/m² too high on average, most of all on nitrides, SiC and diamond, and their differences were worse than predicting none (1.04 against 0.54 J/m²). The dipole is unchecked. Where two metals' barriers were calculated to differ by 0.65 eV or more, the measured difference was typically a third of that, so a ranking of metals is the calculation's, and may not hold in real contacts. The 25 electron barriers that were calculated at 0.6 eV or less, with 1.5 eV or more for holes, were 0.5 eV too low on average. About a fifth of the library was added after this comparison: most of its magnets, ordered alloys and semimetals, every crystal of over 24 atoms, and those with Pr, Nd or a noble gas. Eleven electron barriers with those metals, seven of them Cr's, were then 0.77 eV off, or 0.43 without Cr on BN, which was 2.2 eV too low. Three more were stopped unfinished.", "properties": {"electron barrier": {"bar": "missed, with an error in a change of substrate of 0.63 eV, against a bar of 0.40 and 1.31 for predicting no change", "least_change_taken_as_resolved": "0.65 eV"}, "hole barrier": {"bar": "missed, with an error in a change of substrate of 0.80 eV, against a bar of 0.40 and 1.71 for predicting no change", "least_change_taken_as_resolved": "0.8 eV"}}, "failed": {"a barrier's change between two metals on one substrate": "an error of 0.44 eV, against a bar of 0.40 and 0.38 for predicting no change", "work of separation": "an error in a change of 1.04 J/m², against a bar of 0.45 and 0.54 for predicting no change"}}, "known_limit": "Against measurements of liquid metals on crystals with a gap, this method's works of separation did worse than predicting no change. They are those of ideal, clean faces, and can be many times the measured ones, above all on diamond, SiC and nitrides.", "warnings": ["Nothing tests how far the two crystals would react in time, or whether this interface could be grown. Other faces, endings or oxygen contents can give very different values."], "caution": "Some of these results are doubtful; see the notes after them.", "substrate": {"formula": "SrCuAs", "space_group": "P6_3/mmc", "lattice_lengths_A": [4.242, 4.242, 8.512], "face": "(10-10)", "cells_in_the_ending": 1, "outer_planes_before_relaxing": "Cu, As at 1.2 Å, Sr₂ at 2.4 Å", "on_the_relaxed_bare_face": "each element's outermost atom lies at a depth of 0.0 Å for Cu, 0.8 Å for As and 2.1 Å for Sr", "hse06_gap_eV": 0.52, "r2scan_rvv10_gap_without_spin_orbit_coupling_eV": 0.11, "spin_orbit_coupling_included": true, "bare_ionisation_energy_eV": 3.52, "bare_electron_affinity_eV": 3.0}, "film": {"formula": "HfIr3", "space_group": "Pm-3m", "lattice_lengths_A": [3.926, 3.926, 3.926], "face": "(100)", "cells_in_the_ending": 1, "outer_planes_before_relaxing": "Ir₂, HfIr at 2.0 Å", "on_the_relaxed_bare_face": "each element's outermost atom lies at a depth of 0.0 Å for Ir and 2.0 Å for Hf", "note": "The lattice lengths are the unstrained crystal's, and the bare levels the strained film's.", "bare_work_function_eV": 5.14}, "fit": "5 cells of HfIr₃(100) on 2 of SrCuAs(10-10), with [02-1] along [1-210], in 72.2 Å² and 132 atoms; the film is strained by −3.0% and −3.4% in the plane and +2.7% along its normal", "values": {"electron_barrier_eV": 0.63, "hole_barrier_eV": -0.1, "work_of_separation_J_per_m2": 2.35, "shortest_distance_across_A": 2.45, "interface_dipole_eV": 1.51}, "standard_errors": {"electron_barrier_eV": 0.2, "hole_barrier_eV": 0.2, "interface_dipole_eV": 0.2}, "definitions": {"electron_barrier_eV": "The substrate's conduction edge less the Fermi level.", "hole_barrier_eV": "The Fermi level less the substrate's valence edge.", "work_of_separation_J_per_m2": "The energy to part the interface into two relaxed slabs, with the film still strained.", "shortest_distance_across_A": "The shortest distance between an atom of the substrate and one of the film.", "interface_dipole_eV": "How far joining raises the film's levels against the substrate's, from where a common vacuum level puts them.", "standard_errors": "Rough allowances for tied endings, a field in a slab, charge in r²SCAN's bands or a semimetal's gap on the k-mesh. They aren't statistical, and leave out the method's own error."}, "search": ["the learned potential PET-MAD, with D3's dispersion, relaxed 32 placings of 2 pairs of endings, and has a work of separation of 2.52 J/m² for this one", "SrCuAs ends, before relaxing and in one cell of its face, in Cu, As at 1.2 Å, Sr₂ at 2.4 Å", "HfIr₃ ends, before relaxing and in one cell of its face, in Ir₂, HfIr at 2.0 Å"], "other_endings": ["in the same DFT with HfIr₃ ending in HfIr, Ir₂ at 2.0 Å, which ranks 0.26 J/m² behind: electron barrier 0.65 eV, hole barrier −0.13 eV, dipole +1.34 eV and work of separation 2.08 J/m², with a bare work function of 4.99 eV for HfIr₃ and Ir–As nearest across (its joined cell's furthest atom, of Cu, moved 2.55 Å; less sure, for charge in r²SCAN's own bands, a negative barrier, a rearranged joined cell and the start of a reaction or of mixing)"], "bonding": "shortest distance across 2.45 Å (Ir–As, the film's atom first); contacts within 1.17 times their covalent radii and 0.7 Å of both atoms' shortest: Ir–As 11.1 per nm² at 2.45–2.61 Å, Ir–Cu 11.1 per nm² at 2.48–2.70 Å, Ir–Sr 8.3 per nm² at 3.07–3.60 Å", "structure": {"cell_A": [[8.484, 0.0, 0.0], [0.0, 8.512, 0.0], [0.0, 0.0, 48.0]], "symbols": "Cu As Sr Sr Cu As Cu As Sr Sr Cu As Cu As Sr Sr Cu As Cu As Sr Sr Cu As Cu As Sr Sr Cu As Cu As Sr Sr As Cu Cu As Sr Sr Cu As Cu As Sr Sr Cu As Cu As Sr Sr Cu As Cu As Sr Sr Cu As Cu As Sr Sr Cu As Cu As Sr Sr As Cu Hf Ir Ir Ir Hf Ir Ir Ir Hf Ir Ir Ir Hf Ir Ir Ir Hf Ir Ir Ir Hf Ir Ir Ir Hf Ir Ir Ir Hf Ir Ir Ir Hf Ir Ir Ir Hf Ir Ir Ir Hf Ir Ir Ir Hf Ir Ir Ir Hf Ir Ir Ir Hf Ir Ir Ir Hf Ir Ir Ir", "substrate_atoms": 72, "positions_from_the_learned_potential_A": [[2.12, 6.38, 7.3], [8.48, 6.38, 8.13], [2.12, 0.02, 9.4], [2.12, 4.23, 9.4], [4.24, 6.38, 10.57], [4.24, 2.13, 10.53], [2.12, 2.13, 11.79], [2.12, 6.38, 11.78], [0.0, 0.0, 13.01], [0.0, 4.26, 13.01], [2.12, 6.38, 14.24], [2.12, 2.13, 14.24], [0.0, 2.13, 15.46], [0.0, 6.38, 15.46], [2.12, 0.0, 16.69], [2.12, 4.26, 16.69], [4.24, 6.38, 17.91], [4.24, 2.13, 17.91], [2.12, 2.13, 19.14], [2.12, 6.38, 19.14], [0.0, 0.0, 20.36], [0.0, 4.26, 20.36], [2.12, 6.38, 21.59], [2.12, 2.13, 21.59], [0.0, 2.13, 22.81], [0.0, 6.38, 22.81], [2.12, 0.05, 24.03], [2.1, 4.2, 24.06], [4.26, 6.29, 25.14], [4.24, 2.14, 25.4], [2.11, 2.12, 26.71], [2.1, 6.41, 26.23], [8.43, 8.37, 27.81], [0.1, 5.02, 27.82], [2.95, 1.74, 29.08], [0.61, 2.49, 28.92], [6.36, 6.38, 7.3], [4.24, 6.38, 8.13], [6.37, 0.02, 9.4], [6.36, 4.23, 9.4], [8.48, 6.38, 10.57], [0.0, 2.13, 10.53], [6.36, 2.13, 11.79], [6.36, 6.38, 11.78], [4.24, 0.0, 13.01], [4.24, 4.26, 13.01], [6.36, 6.38, 14.24], [6.36, 2.13, 14.24], [4.24, 2.13, 15.46], [4.24, 6.38, 15.46], [6.36, 0.0, 16.69], [6.36, 4.26, 16.69], [8.48, 6.38, 17.91], [8.48, 2.13, 17.91], [6.36, 2.13, 19.14], [6.36, 6.38, 19.14], [4.24, 0.0, 20.36], [4.24, 4.26, 20.36], [6.36, 6.38, 21.59], [6.36, 2.13, 21.59], [4.24, 2.13, 22.81], [4.24, 6.38, 22.81], [6.36, 0.06, 24.08], [6.38, 4.2, 24.08], [8.44, 6.42, 25.15], [0.01, 2.15, 25.47], [6.35, 2.21, 26.72], [6.34, 6.37, 26.34], [4.14, 8.03, 27.51], [4.01, 4.45, 27.9], [6.54, 3.31, 29.05], [5.87, 0.94, 28.98], [7.36, 5.96, 40.7], [6.51, 3.41, 40.67], [8.21, 4.26, 38.7], [5.66, 5.11, 38.7], [7.36, 5.96, 36.66], [6.51, 3.41, 36.7], [8.21, 4.25, 34.67], [5.66, 5.1, 34.67], [7.35, 5.95, 32.7], [6.51, 3.4, 32.62], [8.24, 4.28, 30.7], [5.65, 5.24, 30.6], [0.57, 2.56, 40.7], [8.21, 0.0, 40.67], [1.42, 0.86, 38.7], [7.36, 1.71, 38.7], [0.57, 2.56, 36.66], [8.21, 0.0, 36.7], [1.42, 0.86, 34.68], [7.35, 1.7, 34.65], [0.6, 2.55, 32.67], [8.19, 8.49, 32.68], [1.37, 0.71, 30.65], [7.45, 1.67, 30.72], [3.97, 4.26, 40.7], [3.12, 1.7, 40.67], [4.82, 2.56, 38.7], [2.27, 3.41, 38.7], [3.96, 4.26, 36.66], [3.12, 1.71, 36.7], [4.81, 2.56, 34.65], [2.28, 3.41, 34.66], [3.97, 4.28, 32.63], [3.12, 1.71, 32.6], [4.79, 2.59, 30.62], [2.25, 3.54, 30.62], [5.66, 0.86, 40.7], [4.82, 6.81, 40.67], [6.51, 7.66, 38.7], [3.97, 0.0, 38.7], [5.66, 0.86, 36.66], [4.81, 6.81, 36.7], [6.5, 7.66, 34.67], [3.97, 0.02, 34.66], [5.65, 0.86, 32.63], [4.81, 6.83, 32.63], [6.58, 7.63, 30.62], [4.03, 8.45, 30.6], [2.27, 7.67, 40.7], [1.42, 5.11, 40.67], [3.12, 5.96, 38.7], [0.57, 6.81, 38.7], [2.27, 7.67, 36.66], [1.42, 5.11, 36.7], [3.13, 5.96, 34.67], [0.57, 6.81, 34.69], [2.27, 7.68, 32.7], [1.42, 5.12, 32.67], [3.08, 6.04, 30.67], [0.57, 6.77, 30.69]], "relaxed_positions_A": [[2.12, 6.38, 7.3], [8.48, 6.38, 8.13], [2.12, 0.02, 9.4], [2.12, 4.23, 9.4], [4.24, 6.38, 10.57], [4.24, 2.13, 10.53], [2.12, 2.13, 11.79], [2.12, 6.38, 11.78], [0.0, 0.0, 13.01], [0.0, 4.26, 13.01], [2.12, 6.38, 14.24], [2.12, 2.13, 14.24], [0.0, 2.13, 15.46], [0.0, 6.38, 15.46], [2.12, 0.0, 16.69], [2.12, 4.26, 16.69], [4.24, 6.38, 17.91], [4.24, 2.13, 17.91], [2.12, 2.13, 19.14], [2.12, 6.38, 19.14], [0.0, 0.0, 20.36], [0.0, 4.26, 20.36], [2.12, 6.38, 21.59], [2.12, 2.13, 21.59], [0.0, 2.13, 22.81], [0.0, 6.38, 22.81], [2.11, 0.05, 24.04], [2.1, 4.21, 24.06], [4.24, 6.3, 25.15], [4.22, 2.13, 25.4], [2.08, 2.12, 26.72], [2.1, 6.4, 26.26], [8.45, 8.34, 27.83], [0.05, 4.9, 27.71], [2.96, 1.71, 29.1], [0.66, 2.47, 28.94], [6.36, 6.38, 7.3], [4.24, 6.38, 8.13], [6.37, 0.02, 9.4], [6.36, 4.23, 9.4], [8.48, 6.38, 10.57], [0.0, 2.13, 10.53], [6.36, 2.13, 11.79], [6.36, 6.38, 11.78], [4.24, 0.0, 13.01], [4.24, 4.26, 13.01], [6.36, 6.38, 14.24], [6.36, 2.13, 14.24], [4.24, 2.13, 15.46], [4.24, 6.38, 15.46], [6.36, 0.0, 16.69], [6.36, 4.26, 16.69], [8.48, 6.38, 17.91], [8.48, 2.13, 17.91], [6.36, 2.13, 19.14], [6.36, 6.38, 19.14], [4.24, 0.0, 20.36], [4.24, 4.26, 20.36], [6.36, 6.38, 21.59], [6.36, 2.13, 21.59], [4.24, 2.13, 22.81], [4.24, 6.38, 22.81], [6.35, 0.06, 24.09], [6.36, 4.21, 24.08], [8.44, 6.44, 25.15], [-0.01, 2.15, 25.46], [6.33, 2.18, 26.72], [6.34, 6.39, 26.33], [4.16, 8.03, 27.55], [4.03, 4.42, 27.9], [6.56, 3.3, 29.1], [5.89, 0.95, 29.0], [7.38, 5.95, 40.79], [6.53, 3.4, 40.75], [8.23, 4.25, 38.79], [5.69, 5.1, 38.79], [7.38, 5.95, 36.75], [6.53, 3.4, 36.78], [8.23, 4.25, 34.74], [5.68, 5.1, 34.74], [7.37, 5.93, 32.74], [6.52, 3.4, 32.68], [8.27, 4.3, 30.71], [5.67, 5.19, 30.67], [0.59, 2.55, 40.79], [8.23, -0.01, 40.75], [1.45, 0.84, 38.79], [7.38, 1.7, 38.79], [0.59, 2.55, 36.75], [8.23, -0.01, 36.78], [1.44, 0.85, 34.74], [7.37, 1.69, 34.73], [0.6, 2.54, 32.73], [8.21, 8.48, 32.72], [1.4, 0.73, 30.72], [7.46, 1.68, 30.77], [3.99, 4.25, 40.79], [3.14, 1.69, 40.75], [4.84, 2.55, 38.79], [2.29, 3.4, 38.79], [3.99, 4.25, 36.75], [3.14, 1.7, 36.78], [4.83, 2.55, 34.72], [2.3, 3.4, 34.73], [4.0, 4.27, 32.68], [3.14, 1.71, 32.68], [4.81, 2.58, 30.69], [2.26, 3.48, 30.7], [5.68, 0.84, 40.79], [4.84, 6.8, 40.75], [6.54, 7.65, 38.79], [3.99, -0.01, 38.79], [5.68, 0.85, 36.75], [4.83, 6.8, 36.78], [6.53, 7.65, 34.74], [3.99, -0.0, 34.74], [5.68, 0.85, 32.68], [4.84, 6.81, 32.69], [6.57, 7.64, 30.68], [4.03, 8.46, 30.67], [2.29, 7.65, 40.79], [1.44, 5.1, 40.75], [3.14, 5.95, 38.79], [0.6, 6.8, 38.79], [2.29, 7.66, 36.75], [1.44, 5.1, 36.78], [3.14, 5.96, 34.74], [0.59, 6.8, 34.75], [2.29, 7.66, 32.74], [1.45, 5.1, 32.72], [3.1, 6.0, 30.72], [0.58, 6.77, 30.73]], "largest_force_eV_per_A": 0.065}, "notes_on_the_results": {"warnings": ["The Fermi level has reached r²SCAN's own valence band, whose carriers hold it back, so the barriers are less sure. The edges are read just behind the relaxed atoms.", "A negative barrier's size isn't reliable, since the edges were corrected after the charge had settled, and the k-mesh misses the band's extremum. It means that there is little or no barrier, and that the other is about the gap.", "The joined cell has rearranged, moving an atom of Cu in SrCuAs by 2.3 Å, and another search could end elsewhere."]}, "run_times": ["structure search with the learned potential PET-MAD and D3 (132 atoms): 358 s on 16 vCPUs (AMD EPYC).", "r²SCAN+rVV10 potentials and edges of a bulk crystal in our DFT code (6 atoms): 8 s on 16 vCPUs (AMD EPYC).", "HSE06 band edges of a bulk crystal in our DFT code (6 atoms): 10 s on 16 vCPUs (AMD EPYC).", "r²SCAN+rVV10 relaxation of a slab in our DFT code, 5 runs (60 to 132 atoms): 70 to 1,270 s each on 16 vCPUs (AMD EPYC, Intel Xeon).", "r²SCAN+rVV10 single point of a slab in our DFT code, 2 runs (132 atoms): 261 to 263 s each on 60 vCPUs (Intel Xeon).", "r²SCAN+rVV10 single point of a slab in our DFT code, 3 runs (60 to 72 atoms): 80 to 122 s each on 16 vCPUs (AMD EPYC, Intel Xeon)."]}